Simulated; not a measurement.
{"formula": "KCmGeSe4", "space_group": "P2_1", "property": "magnetic ordering temperature, exchange couplings and magnons", "method": {"name": "r²SCAN+rVV10 fit to collinear orders' energies, with a classical Monte Carlo", "program": "The DFT code and UppASD 6.0.2", "known_error": "Our tests had too few crystals with such spins to give its error."}, "notes": ["These values belong to the calculated collinear order, which may well not be the real one, and another order would have others.", "The couplings are from the energies of collinear orders, with the relaxed crystal held. 17 runs were made, in cells of up to 28 atoms. The k-meshes have 12 to 24 points.", "The Curie–Weiss temperature is much rougher than an ordering temperature, and can have the wrong sign where couplings compete.", "With the same couplings, quantum spins S would have mean-field and Curie–Weiss temperatures (S + 1)/S times as large as these classical ones.", "The remaining notes are on the crystal's structure and ground state.", "Nearly all the compounds of Cm from which the hull is built are copies of like elements' compounds, so a missing competing phase is likelier than usual.", "The gap in r²SCAN+rVV10 is typically 20 to 30% too narrow, by our tests.", "With spin–orbit coupling a gap in r²SCAN+rVV10 is usually too narrow, so it needn't be nearer the real one than the gap without.", "r²SCAN+rVV10 can choose the wrong magnetic order, or give one to a crystal that really has none."], "caution": "Some of these results are doubtful; see the notes after them.", "values": {"neel_temperature_K": null}, "structure": {"cell": {"a": 6.791, "b": 7.003, "c": 8.835, "beta": 107.95}, "sites": [["K", "2a", 0.2486, 0, 0.4391], ["Cm", "2a", 0.2683, 0.0066, 0.946], ["Ge", "2a", 0.2817, 0.4719, 0.1807], ["Se", "2a", 0.0702, 0.41, 0.9192], ["Se", "2a", 0.081, 0.4678, 0.3509], ["Se", "2a", 0.4643, 0.73, 0.77], ["Se", "2a", 0.4896, 0.7472, 0.2147]], "relaxed_in": "r²SCAN+rVV10", "starting_structure": "a guess, made by putting other elements into another crystal's structure, with its cell estimated from like compounds, by learned potentials and a fit to DFT's volumes"}, "ground_state": {"method": "r²SCAN+rVV10", "program": "dft", "energy_above_hull_meV_per_atom": 0, "magnetic_order": "antiferromagnetic"}, "notes_on_the_results": {"notes": ["Because of the f moments of Cm, none of the figures below is given as a value.", "They are fitted to E = −Σ J e·e over pairs of unit vectors, so a positive J favours parallel spins. There are 7 couplings, out to 9.3 Å, which take in those of longer bonds. Of the couplings, 4 are too small to tell from none, and taken as none. The fit misses the energies by 0.02 meV per spin, where those energies span 1.7 meV per spin. The spins are Cm 7.0 μB, by the orders' net moments. Spin–orbit coupling is left out, and the functional describes the f moments of Cm badly, so what follows may be far from the truth. One of the orders lies 0.13 meV per spin below the calculated order.", "The chief couplings in meV, each with the first atom's number of such neighbours and how their spins lie: Cm–Cm −0.77 (2 at 4.61 Å, opposed), +0.06 (2 at 5.35 Å, opposed), −0.04 (2 at 7.00 Å, parallel).", "All of one atom's couplings add up to: Cm +1.33 meV. In such a sum each counts as positive where it favours this order. In the model, parallel spins lie 1.4 meV per spin above this order, with the structure held.", "Cooled in UppASD, the model ends in a spiral or canted state, 0.12 meV per spin below this order. That gain is 15.4% of the cooled state's energy. In that state the Cm–Cm pairs at 5.35 Å that are opposed in this order have a mean cosine of +1.00.", "In a classical Monte Carlo (UppASD) the cooled state orders at 1.4 K, against 6.1 K in mean field. That state isn't the collinear order that was calculated. In one direction its order has next to no stiffness, since its layers or chains are hardly coupled or since couplings cancel, and a lone layer or chain of such spins never quite orders. So the Monte Carlo's figure is only an estimate: the temperature at which the order spreads across the finite sample that was simulated, or across one of its layers. Whether and where the real crystal orders would depend on its anisotropy and on quantum fluctuations, which are left out. The Curie–Weiss temperature is −5.8 K for these classical spins."]}, "run_times": {"this_property": ["r²SCAN+rVV10 single point, 16 runs (spin-polarised): from 68 s (14 atoms, 24 k-points) to 7.3 min (28 atoms, 12 k-points) on 16 vCPUs (Intel Xeon), summing to 45 min.", "r²SCAN+rVV10 single point (14 atoms, 24 k-points, spin-polarised): 3.7 min on 4 vCPUs (Intel Xeon).", "UppASD, classical Heisenberg Monte Carlo temperature scan with the model's ground state (2 spins and 6 couplings per cell, supercells of some thousands of spins): 60 s on 16 vCPUs (Intel Xeon).", "Together these used 12 vCPU-hours."]}}